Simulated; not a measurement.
{"series": "Reactions of ScH2Cl in the gas: exchange at Sc–Cl", "what_changes": "the other molecule", "about": "These values are gathered from the members' own records, and the series may have further members that aren't given here. A pair of members is compared in the methods that have both. The methods disagree on it if two put it in opposite orders, each by more than any stated margin, and it's otherwise too close to tell if one is within that margin. Signs are counted likewise. A percentage is null where the mean size is within the margin. Agreement between methods doesn't show that they're right.", "quantities": [{"quantity": "the reaction's enthalpy at 298 K, in kJ/mol", "methods_and_checks": ["Single points in def2-TZVPD in PySCF, on ωB97X-D3(BJ) structures (or in a few cases ωB97X-V's) that the learned potential OrbMol-v2 proposed, with harmonic thermal terms. Each is one reaction of free molecules in the gas, which was listed by rule, and the pair may react faster in another way. Against measurements on small molecules, ωB97M-V missed three of our five marks. Its reaction enthalpies are off by 7 kJ/mol on average (8%) in 27 cases with no transition metal, which passed, and by 20 (24%) in 14 with one, which missed. Its 16 rates of abstraction are off threefold on average, which passed. Its 12 other rates are off twentyfold, and their changes between like cases by 106%, which missed. The worst are its only two of transition metals: Ti(NMe2)4 with NH3 is ten million times too slow, for no known reason, and Fe(CO)4 with H2, which changes spin, 20,000 times too fast. Its 20 activation energies are off by 7 kJ/mol (42%), which missed. In that order CCSD(T), which lacks that Ti case, is off by 6%, 16%, elevenfold, eightfold and 21%. Four more cases have no calculated rate. Nearly all the rates are of silanes and germanes, and none is of Mo, W, Ru, Rh or Ir, nor of an exchange between centres, a silylation, an addition to an oxo or a transfer of O."], "members": [{"member": "ScH2Cl + AlH3 → ScH3 + AlH2Cl", "note": "Its own record has doubts.", "ωB97M-V": 64.7, "PW6B95-D3(BJ)": 70.1, "PBE0-D3(BJ)": 69.8, "r²SCAN-D4": 71.1}, {"member": "ScH2Cl + BH3 → ScH3 + BH2Cl", "note": "Its own record has doubts.", "ωB97M-V": 129.0, "PW6B95-D3(BJ)": 131.8, "PBE0-D3(BJ)": 130.0, "r²SCAN-D4": 135.1}, {"member": "ScH2Cl + H2 → ScH3 + HCl", "ωB97M-V": 215.5, "PW6B95-D3(BJ)": 223.5, "PBE0-D3(BJ)": 219.3, "r²SCAN-D4": 230.2}, {"member": "ScH2Cl + SiH4 → ScH3 + SiH3Cl", "ωB97M-V": 141.0, "PW6B95-D3(BJ)": 147.4, "PBE0-D3(BJ)": 146.2, "r²SCAN-D4": 151.2}], "agreement": {"margin": 4.0, "all methods": {"on_each_member's_sign": {"agree": 4, "disagree": 0}, "on_each_pair's_order": {"agree": 6, "disagree": 0}}, "PW6B95-D3(BJ) against ωB97M-V": {"on_each_member's_sign": {"agree": 4, "disagree": 0}, "on_each_pair's_order": {"agree": 6, "disagree": 0}, "mean_difference": 5.65, "mean_absolute_difference_as_percent_of_the_mean_size": 4.1, "mean_absolute_difference_in_changes_between_members_as_percent_of_their_mean_size": 3.6}, "PBE0-D3(BJ) against ωB97M-V": {"on_each_member's_sign": {"agree": 4, "disagree": 0}, "on_each_pair's_order": {"agree": 6, "disagree": 0}, "mean_difference": 3.77, "mean_absolute_difference_as_percent_of_the_mean_size": 2.7, "mean_absolute_difference_in_changes_between_members_as_percent_of_their_mean_size": 3.0}, "r²SCAN-D4 against ωB97M-V": {"on_each_member's_sign": {"agree": 4, "disagree": 0}, "on_each_pair's_order": {"agree": 6, "disagree": 0}, "mean_difference": 9.35, "mean_absolute_difference_as_percent_of_the_mean_size": 6.8, "mean_absolute_difference_in_changes_between_members_as_percent_of_their_mean_size": 6.4}}}]}